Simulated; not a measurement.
{"series": "The size of Ti on a site of Hf in crystals with a gap, at the charge 0", "what_changes": "the host", "about": "These values are gathered from the members' own records, and the series may have further members that aren't given here. A pair of members is compared in the methods that have both. The methods disagree on it if two put it in opposite orders, each by more than any stated margin, and it's otherwise too close to tell if one is within that margin. Signs are counted likewise. A percentage is null where the mean size is within the margin. Agreement between methods doesn't show that they're right.", "quantities": [{"quantity": "the relaxation volume, in Å³", "methods_and_checks": ["Plane-wave PAW DFT, from supercells' stresses, with each method on its own lattice. Against measurements, and as a share of their mean size, HSE06 missed the volumes of 12 dopants in Si, Ge, GaAs and diamond by 20% on average, the pressure shifts of 16 levels in Si, Ge, GaAs and InP by 19%, and the traceless dipoles of 6 defects in Si and diamond by 26%, with every clear sign right. Most of those levels' shifts are largely the band's own. No other host was checked, and so no oxide or nitride."], "members": [{"member": "monoclinic HfO2", "HSE06": -5.1, "DD-r²SCAN": -5.1, "r²SCAN": -4.8, "HSEsol": -5.2}, {"member": "polar Hf0.5Zr0.5O2 with its cations ordered", "HSE06": -3.5, "DD-r²SCAN": -4.0, "r²SCAN": -3.8}, {"member": "polar orthorhombic HfO2", "HSE06": -3.7, "DD-r²SCAN": -4.1, "r²SCAN": -3.9}, {"member": "zircon-type HfSiO4", "HSE06": -6.9, "DD-r²SCAN": -6.9, "r²SCAN": -6.3}], "agreement": {"margin": 0.7, "all methods": {"on_each_member's_sign": {"agree": 4, "disagree": 0}, "on_each_pair's_order": {"agree": 5, "disagree": 0, "too_close_to_tell": 1}}, "DD-r²SCAN against HSE06": {"on_each_member's_sign": {"agree": 4, "disagree": 0}, "on_each_pair's_order": {"agree": 5, "disagree": 0, "too_close_to_tell": 1}, "mean_difference": -0.225, "mean_absolute_difference_as_percent_of_the_mean_size": 4.7, "mean_absolute_difference_in_changes_between_members_as_percent_of_their_mean_size": 16.4}, "r²SCAN against HSE06": {"on_each_member's_sign": {"agree": 4, "disagree": 0}, "on_each_pair's_order": {"agree": 5, "disagree": 0, "too_close_to_tell": 1}, "mean_difference": 0.1, "mean_absolute_difference_as_percent_of_the_mean_size": 7.3, "mean_absolute_difference_in_changes_between_members_as_percent_of_their_mean_size": 27.6}}}]}